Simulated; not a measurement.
{"property": "nucleation of a metal on a surface: a small cluster, flat against heaped", "metal": "Sb", "atoms": 3, "substrate": "W(110)", "series": ["Sb clusters on W(110), by the number of atoms", "Clusters of 3 atoms on W(110), by the metal", "Clusters of 3 Sb atoms, by the substrate"], "slab": "The slab was cut from the bulk crystal, and its lowest 48 atoms are held. Its cell has 96 atoms.", "method": "Plane-wave PAW DFT, with a dipole correction, a 3×3 k-mesh and 0.15 eV of Gaussian smearing, from which the energies are extrapolated to none. r²SCAN+rVV10 (cutoff 450 eV) chose the structures. RPBE (420 eV) and PBEsol (420 eV) relaxed those again wherever they give a value, with no wider search. Each of these has its own lattice constant. In the DFT code each final energy had a search for lower electronic states with collinear spins, which doesn't try every magnetic order. There is no spin–orbit, zero-point or thermal term, and no vibrations were calculated. The free atom is in each method's lowest state, which needn't be the real atom's.", "search": "The learned potentials PET-MAD-S v1.6.0 and PET-OMat-S v1.0.0 (with D3) relaxed 200 random, grown and altered starts, and any that split or came within 4.3 Å of its periodic image was dropped. r²SCAN+rVV10 at 450 eV on a 2×2 k-mesh shifted off Γ began to relax 10 of their low structures, and went on with 5, of which 3 had the full settings. A potential also chose some of the relaxations' steps, but every structure here ends on DFT's own forces (at most 0.06 eV/Å, or 0.08 in the other relaxed methods).", "definitions": "A cluster is heaped if an atom sits on top of others, or stands over 1.2 Å above one and clearly further from the slab, so an upright one counts. Any other is called flat, and can be tilted, puckered or even three-dimensional. Either may be a saddle. One under which a bond of the slab has parted counts apart, as reacted. Reactions, alloying and defects weren't searched for. But for their difference, the energies are of the lower of flat and heaped, and a positive binding is a gain.", "known_errors": "This method missed our own marks against measurements. In r²SCAN+rVV10, dimers' binding on metals had a median error of 47% (0.09 eV; always guessing the measured median gives 34%), too strong in 6 of 14, with the right sign in 10 of 11 changes over 0.1 eV. Lone atoms' binding, nearly all on metals, had a median error of 26% (0.53 eV; always guessing the measured median gives 15%), too strong in 21 of 26, with the right sign in 48 of 62 changes over 0.1 eV. Whether the flat cluster of six is the lower gave the observed wetting in 50 of 59 pairs, and wrongly said 'wets' in 9 and 'does not wet' in 0, while guessing that metals alone are wetted gets 50. No nitride, silica or passivated face was among these. A search of twice the effort from another seed, on 25 random pairs of this sort, ended over 0.1 eV lower for 8 of 129 structures and as much higher for 1 (by at most 1.2 eV, or 11% of that one's binding against free atoms). It found 6 forms that the first hadn't, and missed 3. With a denser mesh (and a metal one layer thicker) or a wider sheet, the binding per atom of 12 clusters of four against free atoms moved by at most 0.09 eV (2%). Heaped less flat moved by at most 0.11 eV (10% of its mean size), but for one case whose new search missed the lowest heap, by 2.0 eV.", "energies_eV": {"heaped less flat, for the whole cluster (positive if flat is lower)": {"r²SCAN+rVV10": 3.22, "RPBE": 2.84, "PBEsol": 3.04}, "binding per atom, against lone adatoms": {"r²SCAN+rVV10": -0.17, "RPBE": -0.16, "PBEsol": -0.13}, "binding of the last atom, against a lone adatom": {"r²SCAN+rVV10": -0.28, "RPBE": -0.27, "PBEsol": -0.22}, "binding per atom, against free atoms": {"r²SCAN+rVV10": 4.76, "RPBE": 4.01, "PBEsol": 4.92}}, "agreement_on_the_sign": {"heaped less flat, for the whole cluster (positive if flat is lower)": "all 3 methods agree", "binding per atom, against lone adatoms": "all 3 methods agree"}, "structures_in_r²SCAN+rVV10": {"surface_cell_ang": [[10.95, -7.74], [7.3, 10.33]], "flat": {"shape": "planar", "raised_atoms": 0, "distances_between_neighbours_ang": [3.12, 3.12], "each_atom's_nearest_in_the_slab_ang": ["W 2.69, W 2.92", "W 2.70, W 2.82, W 3.01", "W 2.70, W 2.82, W 3.01"], "heights_over_the_clean_slab's_highest_atom_but_H_ang": [2.31, 2.24, 2.24], "largest_move_of_a_slab_atom_but_H_ang": 0.14, "bader_charge_e": -0.7, "atoms'_Hirshfeld_moments_muB": [0.0, 0.0, 0.0], "moment_of_the_cell_muB": 0.0, "work_function_eV": 4.79, "binding_within_the_cluster_lifted_off_and_frozen_eV": 3.08, "binding_of_that_frozen_cluster_to_the_slab_eV": 11.21, "distance_to_its_periodic_image_ang": 8.6, "atoms_from_its_middle_ang": ["Sb -0.76 -1.08 0.05", "Sb 2.35 -0.85 -0.02", "Sb -1.59 1.93 -0.02"], "nearest_slab_atoms_ang": ["W -1.56 -2.21 -2.26", "W 3.08 0.51 -2.25", "W -0.55 3.07 -2.25", "W 1.18 -2.21 -2.20", "W -2.48 0.37 -2.20", "W 0.35 0.49 -2.14", "W -3.35 3.01 -2.21", "W 3.95 -2.16 -2.21"]}, "heaped": {"shape": "planar", "raised_atoms": 1, "distances_between_neighbours_ang": [2.76, 2.76, 3.47], "each_atom's_nearest_in_the_slab_ang": ["W 2.66, W 2.80", "W 2.66, W 2.80", "W 4.34"], "heights_over_the_clean_slab's_highest_atom_but_H_ang": [2.2, 2.2, 4.34], "largest_move_of_a_slab_atom_but_H_ang": 0.07, "bader_charge_e": -0.57, "atoms'_Hirshfeld_moments_muB": [0.0, 0.0, 0.0], "moment_of_the_cell_muB": 0.0, "work_function_eV": 4.71, "binding_within_the_cluster_lifted_off_and_frozen_eV": 4.51, "binding_of_that_frozen_cluster_to_the_slab_eV": 6.56, "distance_to_its_periodic_image_ang": 9.2, "atoms_from_its_middle_ang": ["Sb 1.01 1.41 -0.71", "Sb -0.99 -1.42 -0.71", "Sb -0.02 0.01 1.43"], "nearest_slab_atoms_ang": ["W 1.88 2.63 -2.91", "W -1.86 -2.65 -2.91", "W 0.01 -0.01 -2.92", "W -0.90 2.59 -2.86", "W 0.92 -2.61 -2.86", "W -2.75 -0.01 -2.86", "W 2.77 0.00 -2.86"]}}, "lone_adatom": {"binding_against_the_free_atom_eV": {"r²SCAN+rVV10": 4.93, "RPBE": 4.17, "PBEsol": 5.05}, "in_r²SCAN+rVV10": {"each_atom's_nearest_in_the_slab_ang": ["W 2.71, W 2.71, W 3.06, W 3.06"], "heights_over_the_clean_slab's_highest_atom_but_H_ang": [2.16], "largest_move_of_a_slab_atom_but_H_ang": 0.09, "bader_charge_e": -0.35, "atoms'_Hirshfeld_moments_muB": [0.0], "moment_of_the_cell_muB": 0.0, "work_function_eV": 4.94}}, "free_atom's_unpaired_electrons": {"r²SCAN+rVV10": 3.0, "RPBE": 3.0, "PBEsol": 3.0}, "clean_slab_in_r²SCAN+rVV10": {"work_function_eV": 4.98}, "other_runs": "Those of the lone adatom, the clean slab and the other references are in this pair's record of two atoms, and each smaller cluster's in its own.", "run_times": ["search for a cluster's structures on the learned potential PET-MAD-S v1.6.0 (99 atoms): 396 s on 8 vCPUs (AMD EPYC).", "search for a cluster's structures on the learned potential PET-OMat-S v1.0.0 (99 atoms): 385 s on 8 vCPUs (Intel Xeon).", "r²SCAN+rVV10 points of a first look at a cluster (first steps chosen on PET-MAD-S v1.6.0, corrected to them), in the DFT code, 7 runs (99 atoms): 190 to 620 s each on 8 vCPUs (AMD EPYC 9755, Intel Xeon).", "r²SCAN+rVV10 points of a first look at a cluster (first steps chosen on PET-OMat-S v1.0.0, corrected to them), in the DFT code, 3 runs (99 atoms): 371 to 518 s each on 8 vCPUs (AMD EPYC 9755, Intel Xeon).", "r²SCAN+rVV10 points that relax a cluster, with the search for lower states (first steps chosen on PET-OMat-S v1.0.0, corrected to them), in the DFT code, 2 runs (99 atoms): 920 to 1,222 s each on 32 vCPUs (AMD EPYC 9755).", "r²SCAN+rVV10 points that relax a cluster, with the search for lower states (first steps chosen on PET-MAD-S v1.6.0, corrected to them), in the DFT code (99 atoms): 507 s on 32 vCPUs (AMD EPYC).", "RPBE points that relax a cluster, with the search for lower states (first steps chosen on PET-OMat-S v1.0.0, corrected to them), in the DFT code (99 atoms): 411 s on 32 vCPUs (Intel Xeon).", "PBEsol points that relax a cluster, with the search for lower states (first steps chosen on PET-OMat-S v1.0.0, corrected to them), in the DFT code (99 atoms): 172 s on 32 vCPUs (AMD EPYC).", "r²SCAN+rVV10 single points of a cluster lifted off its slab, with the search for lower states, in the DFT code, 2 runs (3 atoms): 78 to 106 s each on 8 vCPUs (AMD EPYC, Intel Xeon).", "RPBE points that relax a cluster, with the search for lower states (first steps chosen on PET-MAD-S v1.6.0, corrected to them), in the DFT code (99 atoms): 409 s on 32 vCPUs (AMD EPYC 9755).", "PBEsol points that relax a cluster, with the search for lower states (first steps chosen on PET-MAD-S v1.6.0, corrected to them), in the DFT code (99 atoms): 410 s on 32 vCPUs (AMD EPYC 9755)."]}